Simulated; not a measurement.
{"formula": "LaAg", "space_group": "Cmcm", "property": "Bader charges", "method": {"name": "r²SCAN, with Bader's analysis of the density", "program": "our DFT code", "known_error": "In our tests on over 100 crystals, our DFT code's and VASP's mean charges of an element differed by 0.01 e in the median, and by about 0.3 e at most, in perchlorates, where our DFT code's match a calculation with all the electrons."}, "notes": ["A Bader charge is not an oxidation state: in a salt it's usually smaller, and in an alloy it also counts how the atoms share the space.", "Our own script averages the atoms' charges, and gives any maximum of the density on a bond between two like atoms of a non-metal or metalloid to those atoms.", "Electrons between the atoms, as in an electride, count as an atom's unless the density has a maximum there."], "caution": "The crystal's structure or ground state is in some doubt; see the notes after the results.", "values": {"mean_charges_e": {"La": 1.24, "Ag": -1.24}, "mean_basin_volumes_Å3": {"La": 27.1, "Ag": 30.3}}, "structure": {"cell": {"a": 4.071, "b": 11.531, "c": 4.897}, "sites": [["La", "4c", 0, 0.1423, 0.25], ["Ag", "4c", 0, 0.4265, 0.25]], "relaxed_in": "r²SCAN", "starting_structure": "a guess, made by putting other elements into another crystal's structure, and relaxing or resizing it with learned potentials"}, "ground_state": {"method": "r²SCAN", "program": "our DFT code", "energy_above_hull_meV_per_atom": 10, "magnetic_order": "ferromagnetic", "kind_of_order_is_decided_in_this_method": false}, "notes_on_the_results": {"notes": ["The remaining notes are on the crystal's structure and ground state.", "The crystal lies 10 meV per atom above another structure of this formula, one built by analogy with a form of LaAu, in space group Pnma.", "The magnetic order is undecided, since a rougher run with opposed spins, which are slight within the atomic spheres, ended near or below parallel spins and wasn't followed up. DFT often gives a metal weak moments that the real one lacks, so this one's may not be real."]}, "run_times": {"this_property": ["Our DFT code, r²SCAN single point with Bader charges (4 atoms, 1,920 k-points, spin-polarised): 39 s on 16 vCPUs (AMD EPYC)."]}}